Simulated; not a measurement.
{"material": "amorphous Sr₅₈Si₃₇Ta₅ oxynitride with 34% N", "family": "silicate, aluminate and oxynitride glasses", "design": {"Al": 0, "Mg": 0, "Sr": 58, "La": 0, "Y": 0, "Sc": 0, "Ta": 5, "Ti": 0, "nitrogen": 34}, "nominal_atomic_percent": {"Sr": 25.95, "Si": 16.55, "Ta": 2.24, "O": 36.47, "N": 18.79}, "method": "One small cell of this glass, which a learned potential quenched from the melt. r²SCAN in the DFT code relaxed the atoms without spin, in a cell whose volume the potential had set, and HSE06 was run on the result. A gap lies between a cell's highest filled and lowest empty levels at Γ, so tail and defect states count. The formation energy is from the elements' crystals and O₂ and N₂ molecules, with no correction. The quench is many orders of magnitude faster than any real melt's, and the glass has no hydrogen or pores, so a deposited film may be denser or lighter. This composition may crystallise, unmix or lose nitrogen when it is really melted.", "check_against_measurements": "None of these values has been checked against measurements.", "atoms_in_the_cell": {"N": 14, "O": 28, "Si": 12, "Sr": 20, "Ta": 2}, "shows_crystalline_order": false, "formation_energy_ev_per_atom": -2.489, "r2scan_gap_ev": 2.496, "hse06_gap_ev": 3.304, "relaxation": {"converged": true, "steps": 10, "energy_change_ev": -0.197, "largest_force_left_ev_per_angstrom": 0.053}, "structure_from_the_learned_potential": {"cubic_cell_side_angstrom": 10.657, "positions_angstrom": {"N": [[2.972, 1.682, 6.184], [10.234, 7.402, 7.656], [2.537, 1.967, 3.441], [3.183, 6.015, 3.976], [8.634, 7.384, 1.743], [3.64, 4.183, 1.97], [8.813, 1.296, 6.278], [1.786, 9.635, 0.424], [1.766, 5.92, 8.6], [8.547, 9.667, 7.778], [2.691, 0.83, 8.795], [5.627, 2.256, 3.203], [10.044, 4.946, 1.529], [3.778, 5.272, 6.561]], "O": [[0.531, 1.949, 7.493], [2.232, 6.377, 1.467], [1.964, 8.601, 8.194], [10.375, 2.726, 10.633], [10.395, 3.337, 5.3], [2.721, 3.431, 8.279], [9.051, 2.43, 2.255], [6.231, 0.268, 6.594], [4.525, 0.208, 1.526], [7.942, 7.549, 6.14], [1.871, 7.158, 6.039], [7.775, 7.258, 8.837], [4.88, 6.652, 1.809], [8.512, 10.016, 0.828], [4.613, 7.69, 5.671], [7.958, 3.706, 0.137], [10.081, 9.484, 2.901], [7.392, 1.186, 8.78], [4.566, 9.608, 9.619], [8.097, 5.369, 3.571], [5.073, 2.477, 0.173], [10.457, 6.474, 3.72], [7.56, 4.286, 6.775], [4.398, 5.301, 9.181], [2.826, 10.088, 4.615], [2.477, 1.802, 0.718], [7.455, 9.391, 3.252], [0.576, 0.802, 5.071]], "Si": [[9.285, 6.059, 2.624], [3.543, 5.84, 2.333], [9.34, 3.493, 1.021], [8.68, 9.038, 2.143], [10.367, 1.881, 6.009], [2.22, 1.956, 7.661], [3.394, 6.579, 5.547], [2.275, 0.963, 4.786], [3.151, 5.063, 8.095], [1.262, 7.245, 7.628], [8.638, 7.986, 7.596], [7.713, 0.436, 7.312]], "Sr": [[9.193, 9.626, 5.121], [5.258, 10.504, 3.942], [7.066, 1.41, 1.11], [5.128, 2.095, 8.459], [1.822, 4.051, 0.005], [8.848, 3.082, 8.514], [6.942, 9.334, 9.802], [3.773, 9.714, 7.044], [0.33, 10.19, 8.938], [0.389, 0.849, 1.801], [9.792, 6.643, 10.266], [6.123, 6.094, 7.311], [7.822, 3.035, 4.444], [4.12, 3.542, 4.859], [6.456, 7.151, 3.674], [9.499, 5.64, 5.818], [3.205, 7.556, 10.231], [1.129, 4.334, 3.431], [1.535, 8.168, 3.138], [5.793, 4.749, 0.492]], "Ta": [[4.026, 2.29, 2.031], [3.21, 0.12, 10.595]]}}, "structure_relaxed_by_dft": {"cubic_cell_side_angstrom": 10.657, "positions_angstrom": {"N": [[2.962, 1.679, 6.184], [10.196, 7.39, 7.716], [2.529, 1.967, 3.433], [3.233, 6.023, 3.986], [8.643, 7.382, 1.767], [3.662, 4.209, 1.97], [8.796, 1.321, 6.256], [1.815, 9.645, 0.443], [1.715, 5.858, 8.599], [8.532, 9.673, 7.748], [2.648, 0.755, 8.78], [5.619, 2.225, 3.202], [10.098, 4.949, 1.572], [3.776, 5.243, 6.591]], "O": [[0.516, 1.966, 7.48], [2.269, 6.431, 1.494], [1.971, 8.532, 8.175], [10.397, 2.755, 10.633], [10.375, 3.343, 5.296], [2.737, 3.377, 8.33], [9.02, 2.462, 2.218], [6.228, 0.242, 6.547], [4.486, 0.218, 1.553], [7.954, 7.531, 6.128], [1.82, 7.06, 6.048], [7.717, 7.287, 8.812], [4.925, 6.664, 1.832], [8.491, 9.988, 0.787], [4.575, 7.674, 5.744], [8.033, 3.853, 0.08], [10.103, 9.516, 2.849], [7.363, 1.212, 8.724], [4.521, 9.534, 9.644], [8.126, 5.372, 3.59], [5.143, 2.483, 0.208], [10.473, 6.511, 3.744], [7.54, 4.306, 6.786], [4.347, 5.251, 9.216], [2.813, 10.09, 4.59], [2.505, 1.796, 0.692], [7.486, 9.421, 3.236], [0.572, 0.792, 5.079]], "Si": [[9.317, 6.07, 2.648], [3.571, 5.871, 2.338], [9.368, 3.526, 1.01], [8.698, 9.052, 2.115], [10.362, 1.879, 5.991], [2.21, 1.921, 7.671], [3.373, 6.553, 5.573], [2.27, 0.967, 4.775], [3.118, 5.011, 8.106], [1.228, 7.194, 7.63], [8.608, 7.998, 7.582], [7.694, 0.435, 7.273]], "Sr": [[9.231, 9.62, 5.085], [5.261, 10.522, 3.928], [7.084, 1.402, 1.159], [5.131, 2.201, 8.501], [1.845, 4.051, 0.037], [8.871, 3.07, 8.489], [6.893, 9.369, 9.775], [3.779, 9.755, 7.07], [0.36, 10.135, 8.93], [0.476, 0.911, 1.817], [9.638, 6.54, 10.241], [6.094, 6.116, 7.307], [7.821, 3.034, 4.449], [4.127, 3.529, 4.849], [6.484, 7.171, 3.688], [9.501, 5.639, 5.822], [3.164, 7.53, 10.197], [1.162, 4.357, 3.463], [1.561, 8.221, 3.087], [5.812, 4.782, 0.507]], "Ta": [[4.052, 2.288, 2.009], [3.224, 0.088, 10.609]]}}, "run_times": ["a learned potential's quench at 7 K/ps in LAMMPS, 4 melts to a run, 4 runs (398 to 400 atoms): 4,390 to 4,455 s each on 4 vCPUs (AMD EPYC).", "a learned potential's quench of 6 small cells in LAMMPS (83 atoms): 165 s on 4 vCPUs (AMD EPYC).", "r²SCAN relaxation, 6 runs (76 to 83 atoms): 48 to 190 s each on 16 vCPUs (AMD EPYC, Intel Xeon).", "r²SCAN single point, 6 runs (76 to 83 atoms): 11 to 15 s each on 16 vCPUs (AMD EPYC).", "HSE06 single point, 6 runs (76 to 83 atoms): 23 to 30 s each on 16 vCPUs (AMD EPYC, Intel Xeon)."]}